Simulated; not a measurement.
{"material": "P-3m1 Nd₂O₂Se(01-11) on P4/nmm LaCuOSe(101)", "family": "junctions of semiconductors and insulators", "design": {"substrate": "LaCuOSe", "film": "Nd2O2Se", "fit": 1}, "method": "One abrupt interface between two stoichiometric slabs in vacuum, at 0 K, with the film strained to the substrate. Indices are on the axes of each space group's standard setting. Each crystal was relaxed beforehand in r²SCAN+rVV10 in VASP. The learned potential PET-MAD ranked its faces and endings, and with D3 chose the arrangement, and but for magnetic metals and some other magnets set the film's thinning and inner displacements and each slab's far face, which DFT holds as they are. r²SCAN+rVV10 in our DFT code (PAW, 480 eV, dipole correction) relaxed up to 6 Å on each side of the interface, and the same atoms of each slab alone, for up to three pairs of endings. The values are those of the pair with the highest work of separation less the cost of its two cuts, which is the potential's less what the bare slabs gain in DFT. Band edges are those of the unstrained bulk crystals in HSE06, plus any spin–orbit shift from r²SCAN in VASP, lined up by the atoms' potentials in each slab's middle, and followed to the interface along any field there.", "check_against_measurements": {"summary": "The valence offsets were compared with published measurements on 103 pairs, whatever face was measured, and the conduction offsets on 40, many of them derived from measured gaps. They were 0.91 and 0.93 eV off (root mean square). Half of the valence offsets were within 0.38 eV, but 19 missed by over 1 eV, and the worst by 3.9 eV. Sorted afterwards, those with a face that is said to be made neutral by a partly filled plane, or with a warning of a field, did no better than predicting no change, and those with a gap of over 6 eV were about 1.2 eV off. The work and the dipole are unchecked. About a fifth of the library was added after this comparison: most of its magnets, ordered alloys and semimetals, every crystal of over 24 atoms, and those with Pr, Nd or a noble gas.", "properties": {"valence offset": {"bar": "missed, with a mean error in a change of 0.92 eV, against a bar of 0.35 and 1.76 for predicting no change", "least_change_taken_as_resolved": "0.95 eV"}, "conduction offset": {"bar": "missed, with a mean error in a change of 0.70 eV, against a bar of 0.35 and 1.42 for predicting no change", "least_change_taken_as_resolved": "0.95 eV"}}}, "warnings": ["The 4f electrons of Nd are held in the core, as for a trivalent atom, by pslibrary's PAW files with an added f projector that was set by agreement with VASP.", "In real Nd₂O₂Se, 4f levels can lie inside this gap, which may then be narrower, and neither code has them.", "Nothing tests how far the two crystals would react in time, or whether this interface could be grown. Other faces, endings or oxygen contents can give very different values."], "caution": "Some of these results are doubtful; see the notes after them.", "substrate": {"formula": "LaCuOSe", "space_group": "P4/nmm", "lattice_lengths_A": [4.043, 4.043, 8.748], "face": "(101)", "cells_in_the_ending": 1, "outer_planes_before_relaxing": "Se, CuO at 0.6 Å, La at 1.1 Å, La at 1.9 Å", "on_the_relaxed_bare_face": "each element's outermost atom lies at a depth of 0.0 Å for Se, 0.6 Å for O, 1.0 Å for La and 1.0 Å for Cu", "hse06_gap_eV": 2.62, "r2scan_rvv10_gap_without_spin_orbit_coupling_eV": 1.82, "spin_orbit_coupling_included": true, "bare_ionisation_energy_eV": 5.06, "bare_electron_affinity_eV": 2.43}, "film": {"formula": "Nd2O2Se", "space_group": "P-3m1", "lattice_lengths_A": [3.991, 3.991, 7.023], "face": "(01-11)", "cells_in_the_ending": 1, "outer_planes_before_relaxing": "O, Nd₂Se at 0.9 Å, O at 1.8 Å", "on_the_relaxed_bare_face": "each element's outermost atom lies at a depth of 0.0 Å for O, 0.6 Å for Se and 0.7 Å for Nd", "note": "The lattice lengths are the unstrained crystal's, and the bare levels the strained film's.", "hse06_gap_eV": 2.98, "r2scan_rvv10_gap_without_spin_orbit_coupling_eV": 2.46, "spin_orbit_coupling_included": true, "bare_ionisation_energy_eV": 5.37, "bare_electron_affinity_eV": 2.39}, "fit": "4 cells of Nd₂O₂Se(01-11) on 3 of LaCuOSe(101), with [10-1-1] along [10-1], in 116.9 Å² and 240 atoms; the film is strained by −2.0% and −4.5% in the plane and +2.5% along its normal", "values": {"valence_offset_eV": -0.55, "conduction_offset_eV": -0.19, "work_of_separation_J_per_m2": 0.57, "shortest_distance_across_A": 2.41, "interface_dipole_eV": -0.23, "alignment": "staggered (type II), with the lower conduction edge in Nd₂O₂Se and the higher valence edge in LaCuOSe"}, "standard_errors": {}, "definitions": {"valence_offset_eV": "The film's valence edge less the substrate's.", "conduction_offset_eV": "The film's conduction edge less the substrate's.", "work_of_separation_J_per_m2": "The energy to part the interface into two relaxed slabs, with the film still strained.", "shortest_distance_across_A": "The shortest distance between an atom of the substrate and one of the film.", "interface_dipole_eV": "How far joining raises the film's levels against the substrate's, from where a common vacuum level puts them."}, "search": ["the learned potential PET-MAD, with D3's dispersion, relaxed 32 placings of 2 pairs of endings, and has a work of separation of 0.71 J/m² for this one", "LaCuOSe ends, before relaxing and in one cell of its face, in Se, CuO at 0.6 Å, La at 1.1 Å, La at 1.9 Å", "Nd₂O₂Se ends, before relaxing and in one cell of its face, in O, Nd₂Se at 0.9 Å, O at 1.8 Å", "the potential has no spin, and was given La in place of Nd"], "other_endings": ["in the same DFT with LaCuOSe ending in La, CuO at 0.5 Å, Se at 1.1 Å, Se at 1.7 Å, which ranks 0.05 J/m² behind: valence offset −1.33 eV, conduction offset −0.97 eV, dipole +0.75 eV and work of separation 0.53 J/m², with a bare ionisation energy of 3.29 eV for LaCuOSe and Nd–O nearest across (its joined cell's furthest atom, of O, moved 0.93 Å)"], "bonding": "shortest distance across 2.41 Å (O–La, the film's atom first); contacts within 1.17 times their covalent radii and 0.7 Å of both atoms' shortest: O–La 1.7 per nm² at 2.41–3.08 Å, Se–Cu 0.9 per nm² at 2.50 Å, Nd–O 2.6 per nm² at 2.65–2.98 Å, Nd–Se 4.3 per nm² at 2.95–3.63 Å, Se–La 1.7 per nm² at 3.19–3.53 Å, Nd–Cu 0.9 per nm² at 3.48 Å", "structure": {"cell_A": [[0.0, 9.637, 0.0], [-12.128, 0.0, 0.0], [0.0, 0.0, 50.4]], "symbols": "Se Cu O La La Cu O Se Se Cu O La La Cu O Se Se Cu O La La Cu O Se Se Cu O La La Cu O Se Se Cu O La La Cu O Se Se Cu O La La Cu O Se Se Cu O La La Cu O Se Se Cu O La La Cu O Se Se Cu O La La Cu O Se Se Cu O La La Cu O Se Se Cu O La La Cu O Se Se Cu O La La Cu O Se Se Cu O La La Cu O Se Se Cu O La La Cu O Se Se Cu O La La Cu O Se O Nd Se Nd O O Nd Se Nd O O Nd Se Nd O O Nd Se Nd O O Nd Se Nd O O Nd Se Nd O O Nd Se Nd O O Nd Se Nd O O Nd Se Nd O O Nd Se Nd O O Nd Se Nd O O Nd Se Nd O O Nd Se Nd O O Nd Se Nd O O Nd Se Nd O O Nd Se Nd O O Nd Se Nd O O Nd Se Nd O O Nd Se Nd O O Nd Se Nd O O Nd Se Nd O O Nd Se Nd O O Nd Se Nd O O Nd Se Nd O", "substrate_atoms": 120, "positions_from_the_learned_potential_A": [[-8.08, 3.3, 6.68], [-6.06, 2.53, 7.63], [-8.09, 6.85, 7.3], [-6.07, 5.77, 7.72], [-8.09, 8.78, 8.59], [-8.08, 2.94, 9.17], [-6.06, 7.72, 9.06], [-6.06, 1.47, 9.79], [-8.08, 5.09, 10.32], [-6.07, 3.71, 10.91], [-8.09, 8.5, 10.92], [-6.06, 7.4, 11.46], [-8.09, 0.85, 12.24], [-8.09, 4.55, 12.76], [-6.06, 9.37, 12.76], [-6.06, 3.22, 13.38], [-8.09, 6.73, 13.98], [-6.06, 5.4, 14.6], [-8.09, 0.58, 14.6], [-6.06, 9.09, 15.12], [-8.09, 2.55, 15.91], [-8.09, 6.25, 16.43], [-6.06, 1.43, 16.43], [-6.06, 4.91, 17.05], [-8.09, 8.43, 17.65], [-6.06, 7.09, 18.27], [-8.09, 2.27, 18.27], [-6.06, 1.15, 18.79], [-8.09, 4.23, 19.59], [-8.1, 7.85, 20.06], [-6.08, 3.09, 20.19], [-6.04, 6.48, 20.63], [-8.09, 0.5, 21.27], [-6.08, 8.66, 21.64], [-8.1, 3.99, 21.99], [-6.13, 2.94, 22.55], [-8.1, 6.07, 23.26], [-8.25, 9.63, 23.67], [-6.09, 5.02, 23.66], [-6.09, 8.48, 24.04], [-4.04, 3.3, 6.68], [-2.02, 2.53, 7.63], [-4.04, 6.85, 7.3], [-2.03, 5.77, 7.72], [-4.04, 8.78, 8.59], [-4.04, 2.94, 9.17], [-2.02, 7.72, 9.06], [-2.02, 1.47, 9.79], [-4.04, 5.09, 10.32], [-2.02, 3.71, 10.91], [-4.04, 8.5, 10.92], [-2.02, 7.4, 11.46], [-4.04, 0.85, 12.24], [-4.04, 4.55, 12.76], [-2.02, 9.37, 12.76], [-2.02, 3.22, 13.38], [-4.04, 6.73, 13.98], [-2.02, 5.4, 14.6], [-4.04, 0.58, 14.6], [-2.02, 9.09, 15.12], [-4.04, 2.55, 15.91], [-4.04, 6.25, 16.43], [-2.02, 1.43, 16.43], [-2.02, 4.91, 17.05], [-4.04, 8.43, 17.65], [-2.02, 7.09, 18.27], [-4.04, 2.27, 18.27], [-2.02, 1.15, 18.79], [-4.03, 4.18, 19.65], [-4.01, 7.87, 20.07], [-2.02, 3.08, 20.21], [-2.01, 6.48, 20.74], [-4.03, 0.53, 21.17], [-2.03, 8.76, 21.61], [-4.05, 3.85, 22.05], [-2.07, 2.67, 22.61], [-4.01, 5.83, 23.3], [-3.98, 9.1, 23.28], [-2.17, 4.54, 23.97], [-1.93, 8.24, 24.12], [-12.12, 3.3, 6.68], [-10.1, 2.53, 7.63], [-0.0, 6.85, 7.3], [-10.11, 5.77, 7.72], [-0.0, 8.78, 8.59], [-12.12, 2.94, 9.17], [-10.11, 7.72, 9.06], [-10.1, 1.47, 9.79], [-12.13, 5.09, 10.32], [-10.11, 3.71, 10.91], [-0.0, 8.5, 10.92], [-10.11, 7.4, 11.46], [0.0, 0.85, 12.24], [0.0, 4.55, 12.76], [-10.11, 9.37, 12.76], [-10.11, 3.22, 13.38], [0.0, 6.73, 13.98], [-10.11, 5.4, 14.6], [0.0, 0.58, 14.6], [-10.11, 9.09, 15.12], [0.0, 2.55, 15.91], [0.0, 6.25, 16.43], [-10.11, 1.43, 16.43], [-10.11, 4.91, 17.05], [0.0, 8.43, 17.65], [-10.11, 7.09, 18.27], [0.0, 2.27, 18.27], [-10.11, 1.15, 18.79], [-0.02, 4.17, 19.68], [-12.12, 7.91, 20.08], [-10.11, 3.12, 20.16], [-10.15, 6.51, 20.72], [-12.1, 0.57, 21.12], [-10.03, 8.75, 21.71], [-0.02, 3.81, 22.18], [-10.02, 2.86, 22.55], [-0.05, 5.59, 23.6], [-0.04, 9.16, 23.16], [-10.02, 4.77, 23.98], [-10.32, 8.2, 24.17], [-4.1, 2.02, 43.72], [-3.25, 9.59, 43.09], [-0.09, 4.12, 43.26], [-2.91, 3.6, 42.64], [-2.03, 1.57, 41.81], [-3.55, 9.14, 40.68], [-5.7, 9.53, 39.82], [-2.49, 4.14, 39.64], [-2.31, 1.16, 39.49], [-4.48, 1.51, 38.64], [-5.98, 9.14, 37.39], [-2.08, 4.72, 36.56], [-1.89, 1.73, 36.42], [-4.72, 1.14, 36.29], [-3.85, 8.77, 35.46], [-2.32, 4.35, 34.21], [-1.45, 2.34, 33.38], [-4.29, 1.76, 33.25], [-4.09, 8.4, 33.11], [-0.19, 3.98, 32.28], [-1.68, 1.99, 30.98], [-3.84, 2.31, 30.09], [-3.63, 8.98, 30.01], [-0.47, 3.68, 29.85], [-2.6, 3.98, 28.96], [-4.03, 1.92, 27.71], [-3.24, 9.61, 26.63], [-3.05, 6.59, 26.77], [-2.84, 3.63, 26.48], [-1.94, 1.69, 25.54], [-7.13, 4.43, 43.72], [-6.29, 2.36, 43.09], [-3.12, 6.53, 43.26], [-5.94, 6.01, 42.64], [-5.06, 3.98, 41.81], [-6.58, 1.91, 40.68], [-8.73, 2.3, 39.82], [-5.52, 6.55, 39.64], [-5.35, 3.57, 39.49], [-7.51, 3.92, 38.64], [-9.01, 1.91, 37.39], [-5.11, 7.13, 36.56], [-4.92, 4.14, 36.42], [-7.75, 3.55, 36.29], [-6.88, 1.54, 35.46], [-5.35, 6.76, 34.21], [-4.48, 4.75, 33.38], [-7.32, 4.17, 33.25], [-7.12, 1.17, 33.11], [-3.22, 6.39, 32.28], [-4.71, 4.34, 30.98], [-6.9, 4.68, 30.13], [-6.73, 1.74, 29.98], [-3.51, 6.0, 29.81], [-5.68, 6.28, 28.97], [-7.23, 4.29, 27.68], [-6.22, 2.3, 27.0], [-6.02, 8.99, 27.15], [-5.91, 5.94, 26.56], [-5.01, 3.86, 25.88], [-10.17, 6.84, 43.72], [-9.32, 4.77, 43.09], [-6.16, 8.94, 43.26], [-8.97, 8.42, 42.64], [-8.09, 6.39, 41.81], [-9.61, 4.32, 40.68], [-11.76, 4.71, 39.82], [-8.55, 8.96, 39.64], [-8.38, 5.98, 39.49], [-10.54, 6.33, 38.64], [-12.04, 4.32, 37.39], [-8.14, 9.54, 36.56], [-7.95, 6.55, 36.42], [-10.79, 5.96, 36.29], [-9.92, 3.95, 35.46], [-8.38, 9.17, 34.21], [-7.51, 7.16, 33.38], [-10.35, 6.58, 33.25], [-10.16, 3.58, 33.11], [-6.25, 8.8, 32.28], [-7.74, 6.7, 31.03], [-9.87, 7.1, 30.14], [-9.74, 4.11, 29.9], [-6.46, 8.37, 29.95], [-8.6, 8.76, 29.14], [-10.02, 6.62, 27.71], [-9.3, 4.69, 26.61], [-8.76, 1.8, 25.28], [-8.78, 8.42, 26.72], [-8.03, 6.32, 25.66], [-1.07, 9.24, 43.72], [-0.22, 7.18, 43.09], [-9.19, 1.71, 43.26], [-12.0, 1.19, 42.64], [-11.12, 8.8, 41.81], [-0.51, 6.73, 40.68], [-2.66, 7.12, 39.82], [-11.58, 1.74, 39.64], [-11.41, 8.38, 39.49], [-1.45, 8.74, 38.64], [-2.95, 6.73, 37.39], [-11.17, 2.31, 36.56], [-10.98, 8.96, 36.42], [-1.69, 8.37, 36.29], [-0.82, 6.36, 35.46], [-11.41, 1.94, 34.21], [-10.54, 9.57, 33.38], [-1.26, 8.99, 33.25], [-1.06, 5.99, 33.11], [-9.29, 1.57, 32.28], [-10.81, 9.2, 30.95], [-0.83, 0.01, 30.07], [-0.64, 6.66, 29.96], [-9.62, 1.12, 29.79], [-11.77, 1.74, 28.91], [-1.25, 9.36, 27.67], [-0.07, 7.38, 27.13], [-0.01, 4.36, 26.55], [-11.96, 1.3, 26.55], [-10.77, 9.23, 27.37]], "relaxed_positions_A": [[-8.08, 3.3, 6.68], [-6.06, 2.53, 7.63], [-8.09, 6.85, 7.3], [-6.07, 5.77, 7.72], [-8.09, 8.78, 8.59], [-8.08, 2.94, 9.17], [-6.06, 7.72, 9.06], [-6.06, 1.47, 9.79], [-8.08, 5.09, 10.32], [-6.07, 3.71, 10.91], [-8.09, 8.5, 10.92], [-6.06, 7.4, 11.46], [-8.09, 0.85, 12.24], [-8.09, 4.55, 12.76], [-6.06, 9.37, 12.76], [-6.06, 3.22, 13.38], [-8.09, 6.73, 13.98], [-6.06, 5.4, 14.6], [-8.09, 0.58, 14.6], [-6.06, 9.09, 15.12], [-8.09, 2.55, 15.91], [-8.09, 6.25, 16.43], [-6.06, 1.43, 16.43], [-6.06, 4.91, 17.05], [-8.09, 8.43, 17.65], [-6.06, 7.09, 18.27], [-8.09, 2.27, 18.27], [-6.06, 1.15, 18.79], [-8.09, 4.23, 19.6], [-8.1, 7.89, 20.07], [-6.07, 3.1, 20.2], [-6.04, 6.49, 20.62], [-8.1, 0.51, 21.29], [-6.05, 8.68, 21.58], [-8.1, 3.98, 22.01], [-6.12, 2.96, 22.57], [-8.1, 6.09, 23.28], [-8.24, 9.64, 23.7], [-6.1, 5.05, 23.68], [-6.08, 8.46, 23.97], [-4.04, 3.3, 6.68], [-2.02, 2.53, 7.63], [-4.04, 6.85, 7.3], [-2.03, 5.77, 7.72], [-4.04, 8.78, 8.59], [-4.04, 2.94, 9.17], [-2.02, 7.72, 9.06], [-2.02, 1.47, 9.79], [-4.04, 5.09, 10.32], [-2.02, 3.71, 10.91], [-4.04, 8.5, 10.92], [-2.02, 7.4, 11.46], [-4.04, 0.85, 12.24], [-4.04, 4.55, 12.76], [-2.02, 9.37, 12.76], [-2.02, 3.22, 13.38], [-4.04, 6.73, 13.98], [-2.02, 5.4, 14.6], [-4.04, 0.58, 14.6], [-2.02, 9.09, 15.12], [-4.04, 2.55, 15.91], [-4.04, 6.25, 16.43], [-2.02, 1.43, 16.43], [-2.02, 4.91, 17.05], [-4.04, 8.43, 17.65], [-2.02, 7.09, 18.27], [-4.04, 2.27, 18.27], [-2.02, 1.15, 18.79], [-4.03, 4.19, 19.66], [-4.0, 7.88, 20.08], [-2.01, 3.09, 20.22], [-2.01, 6.49, 20.74], [-4.03, 0.55, 21.18], [-2.03, 8.74, 21.63], [-4.05, 3.85, 22.08], [-2.06, 2.67, 22.63], [-3.99, 5.83, 23.37], [-3.96, 9.1, 23.28], [-2.16, 4.52, 24.01], [-1.92, 8.26, 24.15], [-12.12, 3.3, 6.68], [-10.1, 2.53, 7.63], [-0.0, 6.85, 7.3], [-10.11, 5.77, 7.72], [-0.0, 8.78, 8.59], [-12.12, 2.94, 9.17], [-10.11, 7.72, 9.06], [-10.1, 1.47, 9.79], [-12.13, 5.09, 10.32], [-10.11, 3.71, 10.91], [-0.0, 8.5, 10.92], [-10.11, 7.4, 11.46], [0.0, 0.85, 12.24], [0.0, 4.55, 12.76], [-10.11, 9.37, 12.76], [-10.11, 3.22, 13.38], [0.0, 6.73, 13.98], [-10.11, 5.4, 14.6], [0.0, 0.58, 14.6], [-10.11, 9.09, 15.12], [0.0, 2.55, 15.91], [0.0, 6.25, 16.43], [-10.11, 1.43, 16.43], [-10.11, 4.91, 17.05], [0.0, 8.43, 17.65], [-10.11, 7.09, 18.27], [0.0, 2.27, 18.27], [-10.11, 1.15, 18.79], [-0.01, 4.18, 19.69], [-12.14, 7.93, 20.12], [-10.11, 3.13, 20.17], [-10.14, 6.53, 20.71], [-12.1, 0.6, 21.14], [-10.04, 8.74, 21.73], [-0.01, 3.8, 22.21], [-10.0, 2.85, 22.57], [-0.04, 5.58, 23.63], [-0.03, 9.12, 23.14], [-10.01, 4.76, 24.03], [-10.34, 8.18, 24.18], [-4.11, 2.01, 43.53], [-3.26, 9.58, 42.9], [-0.1, 4.11, 43.06], [-2.92, 3.59, 42.45], [-2.04, 1.57, 41.61], [-3.56, 9.13, 40.49], [-5.71, 9.52, 39.63], [-2.5, 4.14, 39.45], [-2.32, 1.15, 39.29], [-4.49, 1.5, 38.45], [-5.99, 9.13, 37.2], [-2.09, 4.71, 36.37], [-1.9, 1.72, 36.23], [-4.73, 1.13, 36.09], [-3.86, 8.76, 35.27], [-2.33, 4.34, 34.02], [-1.46, 2.33, 33.19], [-4.3, 1.75, 33.05], [-4.1, 8.39, 32.91], [-0.2, 3.97, 32.09], [-1.69, 1.98, 30.84], [-3.83, 2.32, 29.99], [-3.64, 8.97, 29.89], [-0.48, 3.66, 29.75], [-2.61, 3.99, 28.88], [-4.04, 1.92, 27.65], [-3.22, 9.61, 26.64], [-3.08, 6.58, 26.7], [-2.85, 3.61, 26.47], [-1.95, 1.68, 25.54], [-7.14, 4.42, 43.53], [-6.3, 2.35, 42.9], [-3.14, 6.52, 43.06], [-5.95, 6.0, 42.45], [-5.07, 3.98, 41.61], [-6.59, 1.9, 40.49], [-8.74, 2.29, 39.63], [-5.53, 6.54, 39.45], [-5.36, 3.56, 39.29], [-7.52, 3.91, 38.45], [-9.02, 1.9, 37.2], [-5.12, 7.12, 36.37], [-4.93, 4.13, 36.23], [-7.76, 3.54, 36.09], [-6.89, 1.53, 35.27], [-5.36, 6.75, 34.02], [-4.49, 4.74, 33.19], [-7.33, 4.16, 33.05], [-7.13, 1.17, 32.91], [-3.23, 6.38, 32.09], [-4.73, 4.33, 30.83], [-6.91, 4.7, 30.01], [-6.73, 1.75, 29.86], [-3.53, 5.98, 29.7], [-5.68, 6.29, 28.89], [-7.23, 4.27, 27.62], [-6.22, 2.3, 26.96], [-6.03, 9.0, 27.03], [-5.93, 5.9, 26.54], [-5.01, 3.83, 25.8], [-10.18, 6.83, 43.53], [-9.33, 4.76, 42.9], [-6.17, 8.93, 43.06], [-8.98, 8.41, 42.45], [-8.1, 6.38, 41.61], [-9.62, 4.31, 40.49], [-11.77, 4.7, 39.63], [-8.56, 8.95, 39.45], [-8.39, 5.97, 39.29], [-10.55, 6.32, 38.45], [-12.05, 4.31, 37.2], [-8.15, 9.53, 36.37], [-7.96, 6.54, 36.23], [-10.8, 5.95, 36.09], [-9.93, 3.94, 35.27], [-8.39, 9.16, 34.02], [-7.52, 7.15, 33.19], [-10.36, 6.57, 33.05], [-10.17, 3.57, 32.91], [-6.26, 8.79, 32.09], [-7.76, 6.7, 30.87], [-9.87, 7.12, 30.01], [-9.74, 4.11, 29.78], [-6.48, 8.35, 29.8], [-8.6, 8.78, 29.04], [-10.03, 6.62, 27.66], [-9.3, 4.72, 26.59], [-8.81, 1.77, 25.38], [-8.8, 8.39, 26.69], [-8.02, 6.35, 25.67], [-1.08, 9.24, 43.53], [-0.23, 7.17, 42.9], [-9.2, 1.7, 43.06], [-12.01, 1.18, 42.45], [-11.13, 8.79, 41.61], [-0.52, 6.72, 40.49], [-2.67, 7.11, 39.63], [-11.59, 1.73, 39.45], [-11.42, 8.38, 39.29], [-1.46, 8.73, 38.45], [-2.96, 6.72, 37.2], [-11.18, 2.3, 36.37], [-10.99, 8.95, 36.23], [-1.7, 8.36, 36.09], [-0.83, 6.35, 35.27], [-11.42, 1.93, 34.02], [-10.55, 9.56, 33.19], [-1.27, 8.98, 33.05], [-1.07, 5.98, 32.91], [-9.3, 1.57, 32.09], [-10.83, 9.18, 30.84], [-0.83, -0.0, 29.99], [-0.64, 6.64, 29.86], [-9.62, 1.12, 29.74], [-11.75, 1.71, 28.87], [-1.25, 9.35, 27.65], [-0.08, 7.38, 27.1], [-0.01, 4.33, 26.56], [-11.98, 1.3, 26.6], [-10.82, 9.18, 27.32]], "largest_force_eV_per_A": 0.079}, "notes_on_the_results": {"warnings": ["In the slab of Nd₂O₂Se, the elements' potentials have shifted from the bulk's by amounts that differ by 0.39 eV, and their mean places its edges.", "The joined cell has rearranged, moving an atom of O in Nd₂O₂Se by 1.6 Å, and another search could end elsewhere."]}, "run_times": ["structure search with the learned potential PET-MAD and D3 (240 atoms): 311 s on 16 vCPUs (Intel Xeon).", "r²SCAN+rVV10 potentials and edges of a bulk crystal in our DFT code, 2 runs (5 to 8 atoms): 5 s each on 16 vCPUs (AMD EPYC).", "HSE06 band edges of a bulk crystal in our DFT code (8 atoms): 14 s on 16 vCPUs (Intel Xeon).", "HSE06 band edges of a bulk crystal in our DFT code (5 atoms): 28 s on 16 vCPUs (AMD EPYC).", "r²SCAN+rVV10 relaxation of a slab in our DFT code, 5 runs (120 to 240 atoms): 228 to 4,051 s each on 16 vCPUs (Intel Xeon).", "r²SCAN+rVV10 single point of a slab in our DFT code, 5 runs (120 to 240 atoms): 89 to 798 s each on 16 vCPUs (Intel Xeon)."]}